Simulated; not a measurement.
{"material": "amorphous Si₅₈La₄₂ oxide", "family": "silicate, aluminate and oxynitride glasses", "design": {"Al": 0, "Mg": 0, "Sr": 0, "La": 42, "Y": 0, "Sc": 0, "Ta": 0, "Ti": 0, "nitrogen": 0}, "nominal_atomic_percent": {"Si": 20.79, "La": 15.05, "O": 64.16}, "method": "One small cell of this glass, which a learned potential quenched from the melt. r²SCAN in the DFT code relaxed the atoms without spin, in a cell whose volume the potential had set, and HSE06 was run on the result. A gap lies between a cell's highest filled and lowest empty levels at Γ, so tail and defect states count. The formation energy is from the elements' crystals and O₂ and N₂ molecules, with no correction. The quench is many orders of magnitude faster than any real melt's, and the glass has no hydrogen or pores, so a deposited film may be denser or lighter. This composition may crystallise or unmix when it is really melted.", "check_against_measurements": "None of these values has been checked against measurements.", "atoms_in_the_cell": {"La": 12, "O": 52, "Si": 17}, "shows_crystalline_order": false, "formation_energy_ev_per_atom": -3.272, "r2scan_gap_ev": 4.559, "hse06_gap_ev": 5.829, "relaxation": {"converged": true, "steps": 7, "energy_change_ev": -0.1, "largest_force_left_ev_per_angstrom": 0.026}, "structure_from_the_learned_potential": {"cubic_cell_side_angstrom": 10.628, "positions_angstrom": {"La": [[3.497, 10.342, 5.944], [4.141, 7.445, 3.154], [4.621, 4.876, 10.566], [0.723, 3.96, 9.69], [8.373, 8.175, 7.408], [3.69, 3.69, 5.084], [0.502, 7.568, 0.489], [9.455, 0.631, 10.565], [0.912, 1.668, 2.985], [7.479, 0.548, 5.433], [2.037, 6.75, 7.311], [7.142, 8.209, 0.637]], "O": [[2.365, 9.213, 7.765], [2.636, 8.804, 10.365], [9.394, 2.444, 9.067], [6.003, 10.201, 7.1], [6.791, 5.792, 10.52], [2.406, 6.329, 1.584], [9.266, 8.001, 1.895], [8.385, 4.71, 8.453], [4.109, 5.568, 6.56], [4.074, 9.776, 3.268], [0.991, 6.177, 9.405], [9.374, 10.351, 6.526], [5.929, 6.499, 4.873], [7.033, 3.336, 1.62], [9.092, 4.625, 0.403], [1.466, 3.873, 2.304], [6.54, 7.729, 2.819], [1.249, 10.356, 5.2], [10.351, 5.153, 5.256], [7.568, 9.8, 9.235], [8.563, 6.762, 4.415], [10.594, 8.113, 6.171], [9.48, 3.108, 6.531], [3.328, 1.459, 3.997], [8.859, 7.017, 9.689], [2.984, 3.1, 10.297], [8.154, 10.254, 1.77], [6.814, 2.348, 4.185], [5.665, 1.136, 9.127], [9.579, 9.771, 4.087], [5.377, 3.732, 8.843], [2.626, 5.637, 4.076], [0.352, 9.621, 9.562], [5.097, 9.188, 9.506], [8.822, 4.593, 3.068], [2.989, 0.92, 1.458], [7.243, 8.821, 5.179], [1.117, 4.333, 7.334], [5.41, 1.335, 2.254], [1.183, 2.922, 5.089], [3.786, 6.755, 9.135], [4.596, 2.075, 6.772], [7.186, 2.423, 7.422], [9.482, 2.356, 1.791], [4.066, 8.014, 5.845], [4.883, 3.862, 3.028], [2.617, 0.601, 9.405], [0.895, 1.8, 0.294], [0.244, 6.179, 2.943], [6.309, 7.143, 7.362], [0.155, 10.158, 1.805], [4.765, 7.545, 0.802]], "Si": [[2.484, 1.616, 0.049], [9.643, 5.692, 3.915], [8.231, 5.522, 9.885], [0.261, 3.821, 6.047], [10.477, 9.614, 5.536], [9.434, 9.517, 2.47], [4.067, 8.032, 10.052], [1.917, 9.772, 9.195], [1.714, 5.391, 2.743], [8.622, 3.696, 1.74], [7.126, 7.501, 4.289], [5.593, 2.385, 8.033], [4.013, 0.674, 2.736], [5.134, 6.82, 6.316], [6.071, 10.245, 8.708], [8.575, 3.165, 7.886], [6.048, 2.753, 2.829]]}}, "structure_relaxed_by_dft": {"cubic_cell_side_angstrom": 10.628, "positions_angstrom": {"La": [[3.448, 10.346, 5.946], [4.151, 7.437, 3.149], [4.622, 4.887, 10.493], [0.716, 3.951, 9.693], [8.295, 8.225, 7.394], [3.734, 3.698, 5.06], [0.516, 7.583, 0.512], [9.436, 0.634, 10.572], [0.91, 1.706, 2.994], [7.462, 0.557, 5.385], [1.987, 6.746, 7.298], [7.147, 8.202, 0.656]], "O": [[2.338, 9.216, 7.765], [2.645, 8.808, 10.363], [9.423, 2.441, 9.048], [6.156, 10.138, 7.143], [6.783, 5.774, 10.517], [2.418, 6.333, 1.601], [9.263, 8.008, 1.893], [8.383, 4.705, 8.467], [4.072, 5.572, 6.574], [4.117, 9.799, 3.257], [1.009, 6.177, 9.406], [9.35, 10.382, 6.517], [5.878, 6.47, 4.882], [7.048, 3.361, 1.613], [9.103, 4.629, 0.402], [1.456, 3.898, 2.335], [6.532, 7.653, 2.818], [1.22, 10.358, 5.19], [10.408, 5.155, 5.257], [7.596, 9.822, 9.34], [8.552, 6.71, 4.427], [10.57, 8.136, 6.187], [9.479, 3.128, 6.524], [3.334, 1.481, 3.972], [8.858, 7.02, 9.718], [2.993, 3.09, 10.325], [8.132, 10.243, 1.788], [6.754, 2.382, 4.173], [5.668, 1.133, 9.127], [9.545, 9.778, 4.094], [5.346, 3.722, 8.764], [2.651, 5.651, 4.086], [0.352, 9.615, 9.581], [5.119, 9.188, 9.495], [8.899, 4.549, 3.078], [2.97, 0.903, 1.455], [7.231, 8.773, 5.165], [1.129, 4.328, 7.335], [5.4, 1.371, 2.208], [1.179, 2.896, 5.107], [3.798, 6.782, 9.115], [4.648, 1.985, 6.737], [7.203, 2.41, 7.43], [9.469, 2.334, 1.792], [4.05, 8.032, 5.851], [4.864, 3.896, 2.964], [2.611, 0.608, 9.395], [0.889, 1.799, 0.284], [0.271, 6.221, 2.97], [6.282, 7.134, 7.368], [0.134, 10.16, 1.823], [4.764, 7.55, 0.796]], "Si": [[2.475, 1.61, 0.051], [9.678, 5.682, 3.918], [8.229, 5.527, 9.89], [0.273, 3.815, 6.055], [10.451, 9.626, 5.545], [9.419, 9.523, 2.479], [4.077, 8.049, 10.047], [1.91, 9.773, 9.205], [1.728, 5.412, 2.766], [8.64, 3.692, 1.735], [7.109, 7.437, 4.299], [5.602, 2.355, 8.007], [4.024, 0.693, 2.719], [5.096, 6.82, 6.334], [6.125, 10.25, 8.744], [8.582, 3.164, 7.885], [6.034, 2.79, 2.796]]}}, "run_times": ["a learned potential's quench at 7 K/ps in LAMMPS, 4 melts to a run, 4 runs (399 atoms): 3,653 to 3,701 s each on 4 vCPUs (AMD EPYC).", "a learned potential's quench of 6 small cells in LAMMPS (81 atoms): 197 s on 4 vCPUs (AMD EPYC).", "r²SCAN relaxation, 6 runs (78 to 81 atoms): 54 to 77 s each on 16 vCPUs (Intel Xeon).", "r²SCAN single point, 6 runs (78 to 81 atoms): 9 to 15 s each on 16 vCPUs (Intel Xeon).", "HSE06 single point, 6 runs (78 to 81 atoms): 19 to 38 s each on 16 vCPUs (Intel Xeon)."]}